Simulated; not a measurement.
{"material": "F-43m ZnTe(110) on Pnma GeS(100)", "family": "junctions of semiconductors and insulators", "design": {"substrate": "GeS", "film": "ZnTe", "fit": 1}, "method": "One abrupt interface between two stoichiometric slabs in vacuum, at 0 K, with the film strained to the substrate. Indices are on the axes of each space group's standard setting. Each crystal was relaxed beforehand in r²SCAN+rVV10 in VASP. The learned potential PET-MAD ranked its faces and endings, and with D3 chose the arrangement, and but for magnetic metals and some other magnets set the film's thinning and inner displacements and each slab's far face, which DFT holds as they are. r²SCAN+rVV10 in our DFT code (PAW, 480 eV, dipole correction) relaxed up to 6 Å on each side of the interface, and the same atoms of each slab alone, for up to three pairs of endings. The values are those of the pair with the highest work of separation less the cost of its two cuts, which is the potential's less what the bare slabs gain in DFT. Band edges are those of the unstrained bulk crystals in HSE06, plus any spin–orbit shift from r²SCAN in VASP, lined up by the atoms' potentials in each slab's middle, and followed to the interface along any field there.", "check_against_measurements": {"summary": "The valence offsets were compared with published measurements on 103 pairs, whatever face was measured, and the conduction offsets on 40, many of them derived from measured gaps. They were 0.91 and 0.93 eV off (root mean square). Half of the valence offsets were within 0.38 eV, but 19 missed by over 1 eV, and the worst by 3.9 eV. Sorted afterwards, those with a face that is said to be made neutral by a partly filled plane, or with a warning of a field, did no better than predicting no change, and those with a gap of over 6 eV were about 1.2 eV off. The work and the dipole are unchecked. About a fifth of the library was added after this comparison: most of its magnets, ordered alloys and semimetals, every crystal of over 24 atoms, and those with Pr, Nd or a noble gas.", "properties": {"valence offset": {"bar": "missed, with a mean error in a change of 0.92 eV, against a bar of 0.35 and 1.76 for predicting no change", "least_change_taken_as_resolved": "0.95 eV"}, "conduction offset": {"bar": "missed, with a mean error in a change of 0.70 eV, against a bar of 0.35 and 1.42 for predicting no change", "least_change_taken_as_resolved": "0.95 eV"}}}, "known_limit": "Our DFT code often warns that a k-mesh, which is shifted off Γ, lacks the crystal's symmetry. For 107 bulk crystals with that warning, the HSE06 gaps were within 0.1 eV of VASP's. Its effect on the slabs is untested.", "warnings": ["Nothing tests how far the two crystals would react in time, or whether this interface could be grown. Other faces, endings or oxygen contents can give very different values."], "substrate": {"formula": "GeS", "space_group": "Pnma", "lattice_lengths_A": [10.519, 3.602, 4.409], "face": "(100)", "cells_in_the_ending": 1, "outer_planes_before_relaxing": "GeS, GeS at 2.5 Å", "on_the_relaxed_bare_face": "each element's outermost atom lies at a depth of 0.0 Å for Ge and 0.3 Å for S", "hse06_gap_eV": 1.69, "r2scan_rvv10_gap_without_spin_orbit_coupling_eV": 1.3, "spin_orbit_coupling_included": true, "bare_ionisation_energy_eV": 5.16, "bare_electron_affinity_eV": 3.47}, "film": {"formula": "ZnTe", "space_group": "F-43m", "lattice_lengths_A": [6.085, 6.085, 6.085], "face": "(110)", "cells_in_the_ending": 1, "outer_planes_before_relaxing": "ZnTe, ZnTe at 2.2 Å", "on_the_relaxed_bare_face": "each element's outermost atom lies at a depth of 0.0 Å for Te and 0.7 Å for Zn", "note": "The lattice lengths are the unstrained crystal's, and the bare levels the strained film's.", "hse06_gap_eV": 2.03, "r2scan_rvv10_gap_without_spin_orbit_coupling_eV": 1.83, "spin_orbit_coupling_included": true, "bare_ionisation_energy_eV": 5.37, "bare_electron_affinity_eV": 3.34}, "fit": "3 cells of ZnTe(110) on 5 of GeS(100), with [1-10] along [001], in 79.4 Å² and 154 atoms; the film is strained by +2.5% and −1.4% in the plane and +0.1% along its normal", "values": {"valence_offset_eV": -0.27, "conduction_offset_eV": 0.07, "work_of_separation_J_per_m2": 0.25, "shortest_distance_across_A": 3.52, "interface_dipole_eV": -0.06, "alignment": "between types I and II, as the two conduction edges are nearly level"}, "standard_errors": {}, "definitions": {"valence_offset_eV": "The film's valence edge less the substrate's.", "conduction_offset_eV": "The film's conduction edge less the substrate's.", "work_of_separation_J_per_m2": "The energy to part the interface into two relaxed slabs, with the film still strained.", "shortest_distance_across_A": "The shortest distance between an atom of the substrate and one of the film.", "interface_dipole_eV": "How far joining raises the film's levels against the substrate's, from where a common vacuum level puts them."}, "search": ["the learned potential PET-MAD, with D3's dispersion, relaxed 32 placings, and has a work of separation of 0.25 J/m² for this one", "GeS ends, before relaxing and in one cell of its face, in GeS, GeS at 2.5 Å", "ZnTe ends, before relaxing and in one cell of its face, in ZnTe, ZnTe at 2.2 Å"], "other_endings": [], "bonding": "shortest distance across 3.52 Å (Te–Ge, the film's atom first); contacts within 1.17 times their covalent radii and 0.7 Å of both atoms' shortest: none", "structure": {"cell_A": [[0.0, 4.409, 0.0], [-18.01, 0.0, 0.0], [0.0, 0.0, 60.48]], "symbols": "Ge S S Ge Ge S S Ge Ge S S Ge Ge S S Ge Ge S S Ge Ge S S Ge Ge S S Ge Ge S S Ge Ge S S Ge Ge S S Ge Ge S S Ge Ge S S Ge Ge S S Ge Ge S S Ge Ge S S Ge Ge S S Ge Ge S S Ge Ge S S Ge Ge S S Ge Ge S S Ge Ge S S Ge Ge S S Ge Ge S S Ge Ge S S Ge Ge S S Ge Zn Te Zn Te Zn Te Zn Te Zn Te Zn Te Zn Te Zn Te Zn Te Zn Te Zn Te Zn Te Zn Te Zn Te Zn Te Zn Te Zn Te Zn Te Zn Te Zn Te Zn Te Zn Te Zn Te Zn Te Zn Te Zn Te Zn Te", "substrate_atoms": 100, "positions_from_the_learned_potential_A": [[-11.71, 2.65, 7.94], [-13.51, 4.25, 8.25], [-11.7, 2.06, 10.28], [-13.5, 0.46, 10.58], [-11.71, 3.83, 13.3], [-13.51, 2.24, 13.6], [-11.71, 0.03, 15.67], [-13.51, 1.63, 15.96], [-11.71, 2.78, 18.56], [-13.51, 4.38, 18.86], [-11.71, 2.17, 20.93], [-13.51, 0.58, 21.22], [-11.71, 3.83, 23.82], [-13.51, 2.24, 24.12], [-11.71, 0.03, 26.19], [-13.51, 1.63, 26.48], [-11.71, 2.66, 29.21], [-13.5, 4.27, 29.52], [-11.72, 2.06, 31.55], [-13.52, 0.48, 31.86], [-8.11, 2.65, 7.94], [-9.9, 4.25, 8.25], [-8.1, 2.06, 10.28], [-9.9, 0.46, 10.58], [-8.1, 3.83, 13.3], [-9.91, 2.24, 13.6], [-8.1, 0.03, 15.67], [-9.91, 1.63, 15.96], [-8.1, 2.78, 18.56], [-9.91, 4.38, 18.86], [-8.1, 2.17, 20.93], [-9.91, 0.58, 21.22], [-8.1, 3.83, 23.82], [-9.91, 2.24, 24.12], [-8.1, 0.03, 26.19], [-9.91, 1.63, 26.48], [-8.1, 2.66, 29.22], [-9.91, 4.26, 29.48], [-8.1, 2.05, 31.56], [-9.91, 0.45, 31.85], [-4.5, 2.65, 7.94], [-6.3, 4.25, 8.25], [-4.5, 2.06, 10.28], [-6.3, 0.46, 10.58], [-4.5, 3.83, 13.3], [-6.3, 2.24, 13.6], [-4.5, 0.03, 15.67], [-6.3, 1.63, 15.96], [-4.5, 2.78, 18.56], [-6.3, 4.38, 18.86], [-4.5, 2.17, 20.93], [-6.3, 0.58, 21.22], [-4.5, 3.83, 23.82], [-6.3, 2.24, 24.12], [-4.5, 0.03, 26.19], [-6.3, 1.63, 26.48], [-4.5, 2.67, 29.17], [-6.31, 4.26, 29.52], [-4.5, 2.06, 31.49], [-6.29, 0.46, 31.87], [-0.9, 2.65, 7.94], [-2.7, 4.25, 8.25], [-0.9, 2.06, 10.28], [-2.7, 0.46, 10.58], [-0.9, 3.83, 13.3], [-2.7, 2.24, 13.6], [-0.9, 0.03, 15.67], [-2.7, 1.63, 15.96], [-0.9, 2.78, 18.56], [-2.7, 4.38, 18.86], [-0.9, 2.17, 20.93], [-2.7, 0.58, 21.22], [-0.9, 3.83, 23.82], [-2.7, 2.24, 24.12], [-0.9, 0.03, 26.19], [-2.7, 1.63, 26.48], [-0.9, 2.66, 29.23], [-2.69, 4.26, 29.5], [-0.9, 2.05, 31.58], [-2.71, 0.46, 31.85], [-15.31, 2.65, 7.94], [-17.11, 4.25, 8.25], [-15.31, 2.06, 10.28], [-17.11, 0.46, 10.58], [-15.31, 3.83, 13.3], [-17.11, 2.24, 13.6], [-15.31, 0.03, 15.67], [-17.11, 1.63, 15.96], [-15.31, 2.78, 18.56], [-17.11, 4.38, 18.86], [-15.31, 2.17, 20.93], [-17.11, 0.58, 21.22], [-15.31, 3.83, 23.82], [-17.11, 2.24, 24.12], [-15.31, 0.03, 26.19], [-17.11, 1.63, 26.48], [-15.31, 2.67, 29.17], [-17.11, 4.26, 29.5], [-15.31, 2.07, 31.49], [-17.09, 0.46, 31.87], [-14.82, 4.12, 51.84], [-10.0, 1.92, 52.54], [-11.34, 1.91, 50.28], [-12.82, 4.12, 50.19], [-8.36, 4.11, 48.04], [-9.84, 1.91, 48.08], [-11.35, 1.9, 45.91], [-12.83, 4.11, 45.91], [-14.35, 4.11, 43.76], [-9.83, 1.9, 43.76], [-11.35, 1.9, 41.6], [-12.83, 4.11, 41.6], [-14.36, 4.11, 39.47], [-9.85, 1.91, 39.43], [-11.35, 1.91, 37.24], [-12.84, 4.12, 37.29], [-14.76, 4.12, 35.56], [-9.94, 1.93, 35.01], [-8.82, 4.12, 51.84], [-3.99, 1.92, 52.54], [-5.33, 1.91, 50.28], [-6.82, 4.12, 50.19], [-2.36, 4.11, 48.04], [-3.84, 1.91, 48.08], [-5.35, 1.9, 45.91], [-6.83, 4.11, 45.91], [-8.35, 4.11, 43.76], [-3.82, 1.9, 43.76], [-5.35, 1.9, 41.6], [-6.83, 4.11, 41.6], [-8.37, 4.11, 39.49], [-3.82, 1.91, 39.46], [-5.32, 1.91, 37.29], [-6.8, 4.11, 37.35], [-8.74, 4.14, 35.66], [-4.01, 1.92, 35.02], [-2.81, 4.12, 51.84], [-16.0, 1.92, 52.54], [-17.34, 1.91, 50.28], [-0.82, 4.12, 50.19], [-14.36, 4.11, 48.04], [-15.85, 1.91, 48.08], [-17.35, 1.9, 45.91], [-0.82, 4.11, 45.91], [-2.34, 4.11, 43.76], [-15.83, 1.9, 43.76], [-17.35, 1.9, 41.6], [-0.82, 4.11, 41.6], [-2.34, 4.11, 39.47], [-15.84, 1.91, 39.44], [-17.34, 1.9, 37.26], [-0.82, 4.11, 37.3], [-2.78, 4.12, 35.6], [-16.01, 1.92, 34.99]], "relaxed_positions_A": [[-11.71, 2.65, 7.94], [-13.51, 4.25, 8.25], [-11.7, 2.06, 10.28], [-13.5, 0.46, 10.58], [-11.71, 3.83, 13.3], [-13.51, 2.24, 13.6], [-11.71, 0.03, 15.67], [-13.51, 1.63, 15.96], [-11.71, 2.78, 18.56], [-13.51, 4.38, 18.86], [-11.71, 2.17, 20.93], [-13.51, 0.58, 21.22], [-11.71, 3.83, 23.82], [-13.51, 2.24, 24.12], [-11.71, 0.03, 26.19], [-13.51, 1.63, 26.48], [-11.71, 2.67, 29.18], [-13.5, 4.27, 29.51], [-11.71, 2.06, 31.52], [-13.52, 0.49, 31.83], [-8.11, 2.65, 7.94], [-9.9, 4.25, 8.25], [-8.1, 2.06, 10.28], [-9.9, 0.46, 10.58], [-8.1, 3.83, 13.3], [-9.91, 2.24, 13.6], [-8.1, 0.03, 15.67], [-9.91, 1.63, 15.96], [-8.1, 2.78, 18.56], [-9.91, 4.38, 18.86], [-8.1, 2.17, 20.93], [-9.91, 0.58, 21.22], [-8.1, 3.83, 23.82], [-9.91, 2.24, 24.12], [-8.1, 0.03, 26.19], [-9.91, 1.63, 26.48], [-8.11, 2.67, 29.19], [-9.91, 4.27, 29.46], [-8.11, 2.05, 31.54], [-9.91, 0.45, 31.81], [-4.5, 2.65, 7.94], [-6.3, 4.25, 8.25], [-4.5, 2.06, 10.28], [-6.3, 0.46, 10.58], [-4.5, 3.83, 13.3], [-6.3, 2.24, 13.6], [-4.5, 0.03, 15.67], [-6.3, 1.63, 15.96], [-4.5, 2.78, 18.56], [-6.3, 4.38, 18.86], [-4.5, 2.17, 20.93], [-6.3, 0.58, 21.22], [-4.5, 3.83, 23.82], [-6.3, 2.24, 24.12], [-4.5, 0.03, 26.19], [-6.3, 1.63, 26.48], [-4.5, 2.68, 29.13], [-6.31, 4.27, 29.5], [-4.5, 2.06, 31.46], [-6.29, 0.47, 31.83], [-0.9, 2.65, 7.94], [-2.7, 4.25, 8.25], [-0.9, 2.06, 10.28], [-2.7, 0.46, 10.58], [-0.9, 3.83, 13.3], [-2.7, 2.24, 13.6], [-0.9, 0.03, 15.67], [-2.7, 1.63, 15.96], [-0.9, 2.78, 18.56], [-2.7, 4.38, 18.86], [-0.9, 2.17, 20.93], [-2.7, 0.58, 21.22], [-0.9, 3.83, 23.82], [-2.7, 2.24, 24.12], [-0.9, 0.03, 26.19], [-2.7, 1.63, 26.48], [-0.89, 2.66, 29.2], [-2.69, 4.27, 29.48], [-0.9, 2.06, 31.56], [-2.71, 0.46, 31.81], [-15.31, 2.65, 7.94], [-17.11, 4.25, 8.25], [-15.31, 2.06, 10.28], [-17.11, 0.46, 10.58], [-15.31, 3.83, 13.3], [-17.11, 2.24, 13.6], [-15.31, 0.03, 15.67], [-17.11, 1.63, 15.96], [-15.31, 2.78, 18.56], [-17.11, 4.38, 18.86], [-15.31, 2.17, 20.93], [-17.11, 0.58, 21.22], [-15.31, 3.83, 23.82], [-17.11, 2.24, 24.12], [-15.31, 0.03, 26.19], [-17.11, 1.63, 26.48], [-15.31, 2.68, 29.14], [-17.11, 4.27, 29.48], [-15.31, 2.06, 31.48], [-17.1, 0.46, 31.83], [-14.82, 4.14, 51.84], [-10.0, 1.93, 52.54], [-11.34, 1.93, 50.28], [-12.83, 4.13, 50.19], [-8.36, 4.13, 48.04], [-9.84, 1.92, 48.08], [-11.35, 1.92, 45.91], [-12.83, 4.12, 45.91], [-14.35, 4.12, 43.76], [-9.83, 1.92, 43.76], [-11.35, 1.92, 41.61], [-12.83, 4.12, 41.6], [-14.36, 4.12, 39.46], [-9.85, 1.92, 39.43], [-11.34, 1.93, 37.22], [-12.83, 4.13, 37.29], [-14.77, 4.15, 35.57], [-9.94, 1.95, 35.0], [-8.82, 4.14, 51.84], [-4.0, 1.93, 52.54], [-5.34, 1.93, 50.28], [-6.82, 4.13, 50.19], [-2.36, 4.13, 48.04], [-3.84, 1.92, 48.08], [-5.35, 1.92, 45.91], [-6.83, 4.12, 45.91], [-8.35, 4.12, 43.76], [-3.83, 1.92, 43.76], [-5.35, 1.92, 41.61], [-6.83, 4.12, 41.6], [-8.37, 4.12, 39.48], [-3.82, 1.92, 39.46], [-5.32, 1.92, 37.27], [-6.8, 4.13, 37.35], [-8.75, 4.16, 35.66], [-4.01, 1.93, 35.01], [-2.81, 4.14, 51.84], [-16.0, 1.93, 52.54], [-17.34, 1.93, 50.28], [-0.82, 4.13, 50.19], [-14.36, 4.13, 48.04], [-15.85, 1.92, 48.08], [-17.36, 1.92, 45.91], [-0.82, 4.12, 45.91], [-2.35, 4.12, 43.76], [-15.83, 1.92, 43.76], [-17.36, 1.92, 41.61], [-0.82, 4.12, 41.6], [-2.34, 4.12, 39.46], [-15.84, 1.92, 39.44], [-17.33, 1.92, 37.23], [-0.82, 4.13, 37.3], [-2.79, 4.14, 35.62], [-16.0, 1.95, 34.97]], "largest_force_eV_per_A": 0.024}, "run_times": ["structure search with the learned potential PET-MAD and D3 (154 atoms): 335 s on 16 vCPUs (AMD EPYC).", "r²SCAN+rVV10 potentials and edges of a bulk crystal in our DFT code, 2 runs (2 to 8 atoms): 4 to 6 s each on 16 vCPUs (AMD EPYC, Intel Xeon).", "HSE06 band edges of a bulk crystal in our DFT code, 2 runs (2 to 8 atoms): 6 to 26 s each on 16 vCPUs (AMD EPYC, Intel Xeon).", "r²SCAN+rVV10 relaxation of a slab in our DFT code, 3 runs (54 to 154 atoms): 78 to 533 s each on 16 vCPUs (Intel Xeon).", "r²SCAN+rVV10 single point of a slab in our DFT code, 3 runs (54 to 154 atoms): 54 to 328 s each on 16 vCPUs (AMD EPYC)."]}